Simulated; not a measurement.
{"property": "how strain changes a point defect's energies", "host": "crystalline InGaZnO4 with Ga and Zn ordered", "formula": "InGaZnO4", "defect": "a vacancy of Ga paired with an interstitial H", "symbol": "v_Ga–H_i", "method": "Plane-wave PAW DFT, in a supercell of 168 sites with one k-point away from Γ, Gaussian smearing of 0.01 eV and no symmetry, at 0 K and without vibrations, dispersion or spin–orbit coupling. Each charge starts from its own lowest site, structure and spin, which a search of many sites, rebonded shapes and random moves had found in r²SCAN and HSE06, without strain and with an older build. HSE06 relaxed the atoms to 0.005 eV/Å without strain, and to 0.01 at each strain of the series. DD-r²SCAN and r²SCAN each moved the atoms again, without strain. Each method has its own lattice and elastic constants, and its cutoff's middle is 510 eV in HSE06, 570 eV in DD-r²SCAN and 570 eV in r²SCAN. DD-r²SCAN is a dielectric-dependent global hybrid on r²SCAN, whose 24.7% of exact exchange is the inverse of r²SCAN's optical permittivity. Each relaxed cell was searched for lower electronic states. A strained one starts from the unstrained structure and magnetic order, so another form may come lower under strain. Dipoles come from the stress less the perfect supercell's, averaged over the defect's own symmetry. Charged formation energies have Kumagai and Oba's correction, with r²SCAN's static permittivity and its slope in the strain. Their dipoles take the band edge's own slope, in place of the program's estimated offset.", "known_error": "Against measurements, and as a share of their mean size, HSE06 missed the volumes of 12 dopants in Si, Ge, GaAs and diamond by 20% on average, the pressure shifts of 16 levels in Si, Ge, GaAs and InP by 19%, and the traceless dipoles of 6 defects in Si and diamond by 26%, with every clear sign right. Most of those levels' shifts are largely the band's own. No other host was checked, and so no oxide or nitride.", "definitions": "Strain and stress are positive in tension. The conventional cell's a lies along x and its b in the plane of x and y, and tensors are listed as xx, yy, zz, yz, xz and xy. The elastic dipole is minus the formation energy's slope in the strain, with the atoms' chemical potentials fixed. The relaxation volume is that energy's slope in the pressure, where 1 Å³ is 6.24 meV/GPa. It's the crystal's change of volume at a fixed number of sites. An atom's listed neighbours are only its nearest, and may leave out bonds that are over about a tenth longer. So these volumes and the series leave out the new site that a vacancy's atom may take elsewhere, which its formation volume and enthalpy would include. A charged defect's values depend on where its electrons go, and have the Fermi level tied to the valence band's top unless they name the conduction band. Where a strain splits either edge, dipoles and slopes take its mean, while the series takes the highest valence state and the lowest conduction one. Under biaxial strain the crystal is a film on the named plane with a free face, and under uniaxial stress a bar along the named direction with free sides, both by linear elasticity. The values hold only for the printed form and its copies under the host's symmetry. Any form on an unlike site or along an unlike bond wasn't strained, though it can lie close in energy and have slopes of the other sign.", "notes": ["By the search it can also take the charge +1, at which it wasn't strained."], "host_crystal": {"space_group": "P2/m", "a_b_c_Å": {"HSE06": [5.751, 3.292, 8.862], "DD-r²SCAN": [5.718, 3.272, 8.774], "r²SCAN": [5.758, 3.296, 8.828]}, "β_in_HSE06_degrees": 103.1, "volume_per_atom_Å3": {"HSE06": 11.67, "DD-r²SCAN": 11.42, "r²SCAN": 11.65}, "bulk_modulus_GPa": {"HSE06": 171, "DD-r²SCAN": 189, "r²SCAN": 176}, "elastic_constants_in_HSE06_GPa": {"C11": 278, "C12": 146, "C13": 133, "C15": 8, "C22": 283, "C23": 132, "C25": -10, "C33": 206, "C35": 2, "C44": 73, "C46": -11, "C55": 71, "C66": 66}, "band_gap_eV": {"HSE06": 3.03, "DD-r²SCAN": 4.2, "r²SCAN": 1.79}, "gap_under_pressure_meV_per_GPa": {"HSE06": 23.1, "DD-r²SCAN": 23.0, "r²SCAN": 19.7}, "dipole_to_add_per_unit_charge_for_the_conduction_band_in_HSE06_eV": [6.1, 8.3, 1.0, 0.0, 0.0, 0.0]}, "states": [{"charge": -2, "net_spin_μB": 0, "structure_in_HSE06": {"point_group_within_0.1_Å": "m", "in_words": "One H has 1 O at 0.97 Å, and lies 0.93 Å from a site of Ga, which in the perfect crystal has 5 neighbours at a mean 1.95 Å. The host's other largest moves are O by 0.50 Å, O by 0.30 Å and In by 0.30 Å.", "nearest_atoms_Å": ["H 0.00 0.00 0.00", "O -0.89 0.00 -0.41", "O 1.95 -1.86 -0.43", "O 0.89 0.00 -2.72", "In 0.99 0.00 -5.31"]}, "Bader_charges_and_volumes_in_HSE06": "H +0.64 e and 2.2 Å³; the perfect host's Ga +1.99 e and 8.0 Å³; the perfect host's In +1.98 e and 11.6 Å³; the perfect host's O -1.33 e and 13.1 Å³; the perfect host's Zn +1.35 e and 9.8 Å³", "elastic_dipole_eV": {"HSE06": [4.7, 9.4, -2.1, 0.0, 0.5, 0.0], "DD-r²SCAN": [4.2, 8.6, -3.6, 0.0, 0.7, 0.0], "r²SCAN": [2.5, 6.7, -5.2, 0.0, 0.9, 0.0]}, "relaxation_volume_Å3": {"HSE06": 2.1, "DD-r²SCAN": 1.3, "r²SCAN": 0.0}, "relaxation_volume_with_the_Fermi_level_at_the_conduction_band_Å3": {"HSE06": -5.3, "DD-r²SCAN": -6.1, "r²SCAN": -6.4}, "slopes_of_the_formation_energy": {"meV_per_%_of_biaxial_strain": {"(0 0 1)": {"HSE06": -169, "DD-r²SCAN": -173, "r²SCAN": -157}}, "meV_per_%_of_strain_under_uniaxial_stress": {"[1 0 0]": {"HSE06": -27, "DD-r²SCAN": -26, "r²SCAN": -23}}}}], "agreement_of_the_methods": "Each of the defect's volumes and slopes has 3 methods. Of the 4 that aren't close to zero, they differ on the sign of 1 (the volume of the charge -2), and their range is a median 16% of the largest size.", "series_in_HSE06": {"hydrostatic_pressure": {"volume_change_%": [-1.5, 0.0, 1.5], "pressure_GPa": [2.68, 0.0, -2.45], "band_gap_eV": [3.092, 3.032, 2.974], "charge_-2": {"change_in_formation_energy_meV": [11, 0, -45], "mean_distance_from_H_to_its_1_nearest_O_Å": [0.977, 0.975, 0.973]}}, "biaxial_strain_on_(0 0 1)": {"strain_%": [-2.0, -1.0, 0.0, 1.0, 2.0], "stress_GPa": [-5.47, -2.64, 0.0, 2.47, 4.77], "volume_change_per_unit_strain": 0.71, "band_gap_eV": [3.303, 3.166, 3.032, 2.904, 2.783], "rise_of_the_valence_top_beyond_its_mean_slope_meV": [0, 0, 0, -1, -5], "charge_-2": {"change_in_formation_energy_meV": [294, 162, 0, -190, -400], "mean_distance_from_H_to_its_1_nearest_O_Å": [0.974, 0.974, 0.975, 0.976, 0.977]}}, "uniaxial_stress_along_[1 0 0]": {"strain_%": [-1.0, 0.0, 1.0], "stress_GPa": [-1.73, 0.0, 1.7], "volume_change_per_unit_strain": 0.24, "band_gap_eV": [3.063, 3.032, 3.002], "charge_-2": {"change_in_formation_energy_meV": [26, 0, -35], "mean_distance_from_H_to_its_1_nearest_O_Å": [0.974, 0.975, 0.975]}}}, "run_times": ["HSE06 relaxation and search for lower states of the perfect supercell, in the DFT code (168 atoms): 39 s on one H100.", "HSE06 relaxation and search for lower states, in the DFT code (168 atoms): 34 s on one H200.", "HSE06 relaxations and searches for lower states under strain of the perfect supercell, in the DFT code, 3 runs (168 atoms): 62 to 110 s each on one H200.", "HSE06 relaxations and searches for lower states under strain, in the DFT code (168 atoms): 199 s on one H200.", "DD-r²SCAN relaxation and search for lower states of the perfect supercell, in the DFT code (168 atoms): 48 s on one H200.", "DD-r²SCAN relaxation and search for lower states, in the DFT code (168 atoms): 42 s on one H200.", "r²SCAN relaxation and search for lower states of the perfect supercell, in the DFT code (168 atoms): 88 s on 16 vCPUs (AMD EPYC).", "r²SCAN relaxation and search for lower states, in the DFT code (168 atoms): 88 s on 16 vCPUs (AMD EPYC)."]}